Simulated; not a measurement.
{"formula": "Cm(OH)2Cl", "space_group": "P2_1/m", "property": "orbital make-up of the electronic states", "method": {"name": "r²SCAN, with Löwdin's projections of the states", "program": "our DFT code", "known_error": "In our tests on 61 crystals, our DFT code and VASP agreed within 0.05 eV on a centre and 1 point on a share nine times in ten, but another choice of orbitals often changes a share by 10 to 60% of itself, and typically moves a centre by 0.1 eV, or by 0.3 for an early metal's d and 0.7 for a metal's p."}, "notes": ["Our DFT code projects the states on free atoms' orbitals, made orthogonal by Löwdin's method, and our own script averages over energy, so counts and shares are approximate.", "A shell's centre is the mean energy of the middle 80% of its filled states, over all its element's atoms, and its marks are the means around their 10% and 90% points. Its count includes its share of the bonds, so a formally empty shell has one too.", "What a shell has below the lowest energy that is counted, as in the 2s bands of N, O and F, is left out, so its count can be short.", "Energies are from the valence-band top, and states are counted down to −12 eV. A shell may have gaps between its marks, so its centre is a mean and needn't be a level. Weight in a distant band can pull a mark far out, and the centre too.", "In reality the 5f states of Cm are much changed by spin–orbit coupling and by correlation, which are left out, so their figures are only a rough guide.", "The shares of the highest filled and the lowest empty state are means over any states that are degenerate with them. Those within 0.3 eV can differ, since a flatter band nearby can outweigh that state.", "The rest of the states lies in shells that aren't named, such as most elements' outer s, or in no orbital, as between the atoms. Most metals' empty p shells aren't projected on, so their neighbours' counts and shares take in part of that weight.", "The d shell of Cm is wide enough to take in part of the neighbours' states, so its weight in the filled states can be too high.", "The remaining notes are on the crystal's structure and ground state.", "Nearly all the compounds of Cm from which the hull is built are copies of like elements' compounds, so a missing competing phase is likelier than usual.", "The gap in r²SCAN is typically 20 to 30% too narrow, by our tests.", "With spin–orbit coupling a gap in r²SCAN is usually too narrow, so it needn't be nearer the real one than the gap without.", "r²SCAN can choose the wrong magnetic order, or give one to a crystal that really has none."], "structure": {"cell": {"a": 6.196, "b": 3.852, "c": 6.813, "beta": 112.82}, "sites": [["Cm", "2e", 0.1894, 0.25, 0.3655], ["O", "2e", 0.0752, 0.25, 0.6643], ["O", "2e", 0.6019, 0.25, 0.4192], ["H", "2e", 0.2002, 0.25, 0.8038], ["H", "2e", 0.6153, 0.25, 0.2827], ["Cl", "2e", 0.7464, 0.25, 0.941]], "relaxed_in": "r²SCAN", "starting_structure": "a guess, made by putting other elements into another crystal's structure, with its cell estimated from like compounds, by learned potentials and a fit to DFT's volumes"}, "values": {"filled_shells": {"Cm 6d": {"electrons_per_atom": 1.1, "centre_eV": -3.05, "lower_mark_eV": -5.9, "upper_mark_eV": -1.2}, "Cm 5f": {"electrons_per_atom": 7.1, "centre_eV": -0.72, "lower_mark_eV": -2.0, "upper_mark_eV": -0.3}, "O 2p": {"electrons_per_atom": 4.9, "centre_eV": -3.07, "lower_mark_eV": -5.9, "upper_mark_eV": -0.9}, "H 1s": {"electrons_per_atom": 0.3, "centre_eV": -5.74, "lower_mark_eV": -6.2, "upper_mark_eV": -4.2}, "Cl 3p": {"electrons_per_atom": 5.5, "centre_eV": -1.97, "lower_mark_eV": -3.2, "upper_mark_eV": -0.9}}, "shares_within_0.3_eV_of_the_valence_band_top_percent": {"Cm 5f": 63, "O 2p": 27, "Cl 3p": 6, "Cm 6d": 2, "the rest": 1}, "shares_within_0.3_eV_of_the_conduction_band_bottom_percent": {"Cm 5f": 96, "Cm 6d": 2, "O 2p": 1, "the rest": 1}, "shares_of_the_highest_filled_state_percent": {"Cm 5f": 59, "O 2p": 33, "Cl 3p": 5, "Cm 6d": 3, "the rest": 1}, "shares_of_the_lowest_empty_state_percent": {"Cm 5f": 93, "Cm 6d": 3, "H 1s": 1, "the rest": 2}}, "ground_state": {"method": "r²SCAN", "program": "our DFT code", "energy_above_hull_meV_per_atom": 0, "magnetic_order": "antiferromagnetic"}, "run_times": {"this_property": ["Our DFT code, r²SCAN single point with density of states (24 atoms, 80 k-points, 810-point k-mesh for the density of states, spin-polarised): 93 s on 16 vCPUs (Intel Xeon)."]}}